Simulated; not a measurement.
{"formula": "Fr2TlAlCl6", "space_group": "Fm-3m", "property": "orbital make-up of the electronic states", "method": {"name": "r²SCAN+rVV10, with Löwdin's projections of the states", "program": "our DFT code", "known_error": "In our tests on 61 crystals, our DFT code and VASP agreed within 0.05 eV on a centre and 1 point on a share nine times in ten, but another choice of orbitals often changes a share by 10 to 60% of itself, and typically moves a centre by 0.1 eV, or by 0.3 for an early metal's d and 0.7 for a metal's p."}, "notes": ["Our DFT code projects the states on free atoms' orbitals, made orthogonal by Löwdin's method, and our own script averages over energy, so counts and shares are approximate.", "A shell's centre is the mean energy of the middle 80% of its filled states, over all its element's atoms, and its marks are the means around their 10% and 90% points. Its count includes its share of the bonds, so a formally empty shell has one too.", "Energies are from the valence-band top, and states are counted down to −17 eV. A shell may have gaps between its marks, so its centre is a mean and needn't be a level. Weight in a distant band can pull a mark far out, and the centre too.", "The shares of the highest filled and the lowest empty state are means over any states that are degenerate with them. Those within 0.3 eV can differ, since a flatter band nearby can outweigh that state.", "These states are calculated without spin–orbit coupling, which would split Tl 6p.", "The remaining notes are on the crystal's structure and ground state.", "Nearly all the compounds of Fr from which the hull is built are copies of like elements' compounds, so a missing competing phase is likelier than usual.", "Without spin–orbit coupling, the gap in r²SCAN+rVV10 of a halide of Tl or Pb is typically about 10% too narrow.", "With spin–orbit coupling a gap in r²SCAN+rVV10 is usually too narrow, so it needn't be nearer the real one than the gap without."], "caution": "Some of these results are doubtful; see the notes after them.", "structure": {"cell": {"a": 10.713}, "sites": [["Fr", "8c", 0.25, 0.25, 0.25], ["Tl", "4a", 0, 0, 0], ["Al", "4b", 0.5, 0.5, 0.5], ["Cl", "24e", 0.2823, 0, 0]], "relaxed_in": "r²SCAN+rVV10", "starting_structure": "a guess, made by putting other elements into another crystal's structure, with its cell estimated from like compounds, by learned potentials and a fit to DFT's volumes"}, "values": {"filled_shells": {"Tl 6s": {"electrons_per_atom": 1.9, "centre_eV": -2.75, "lower_mark_eV": -5.4, "upper_mark_eV": -0.1}, "Tl 6p": {"electrons_per_atom": 0.8, "centre_eV": null, "lower_mark_eV": null, "upper_mark_eV": -1.4}, "Al 3p": {"electrons_per_atom": 1.6, "centre_eV": null, "lower_mark_eV": null, "upper_mark_eV": -2.7}, "Cl 3p": {"electrons_per_atom": 5.6, "centre_eV": -1.75, "lower_mark_eV": -4.0, "upper_mark_eV": -0.7}}, "shares_within_0.3_eV_of_the_valence_band_top_percent": {"Cl 3p": 58, "Tl 6s": 37, "Al 3p": 2, "the rest": 3}, "shares_within_0.3_eV_of_the_conduction_band_bottom_percent": {"Tl 6p": 52, "Cl 3p": 7, "Al 3p": 1, "the rest": 40}, "shares_of_the_highest_filled_state_percent": {"Cl 3p": 58, "Tl 6s": 38, "the rest": 3}, "shares_of_the_lowest_empty_state_percent": {"Tl 6p": 53, "Cl 3p": 6, "the rest": 42}}, "ground_state": {"method": "r²SCAN+rVV10", "program": "our DFT code", "energy_above_hull_meV_per_atom": 9, "magnetic_order": "none"}, "notes_on_the_results": {"notes": ["Part of Tl 6p lies far down, among the s bands, which pull its lower mark down to −14.2 eV, and can pull its centre too, which comes out at −5.37 eV, so neither is given as a value.", "Part of Al 3p lies far down, among the s bands, which pull its lower mark down to −14.2 eV, and can pull its centre too, which comes out at −8.31 eV, so neither is given as a value.", "The rest of the states lies in shells that aren't named, such as most elements' outer s, or in no orbital, as between the atoms. At the conduction-band bottom it is so large that the named shells are a poor description. Most metals' empty p shells aren't projected on, so their neighbours' counts and shares take in part of that weight."]}, "run_times": {"this_property": ["Our DFT code, r²SCAN+rVV10 single point with density of states (10 atoms, 4×4×4 k-mesh, 9×9×9 k-mesh for the density of states): 5 s on 16 vCPUs (AMD EPYC)."]}}